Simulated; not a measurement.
{"subject": "Diffusion of O along the coincidence interface of Rh(111) with Si-terminated 3C-SiC(111)", "series": ["Solutes and the host's own atoms diffusing along the coincidence interface of Rh(111) with Si-terminated 3C-SiC(111), in which the moving element changes", "Diffusion of O along interfaces of Rh (fcc), in which the liner or cap changes"], "method": "Plane-wave PAW r²SCAN, at a cutoff of 540 eV, with no spin–orbit coupling, zero-point energy, tunnelling or entropy. The periodic cell has 156 sites and one defect, 9.3 Å from its images. Its size is fixed, as are the atoms at its second interface, 15.2 Å away through the Rh and 10.2 Å on the other side. The perfect crystal's cell has 108 sites, and meshes that are about as dense. A learned potential proposed the defect's forms and the hops between them, some of several atoms at once, from 4.5 Å into the Rh, where heights are negative, to 1.0 Å beyond the interface. The guest wasn't tried on the sites of the SiC or inside that, where it may lie lower. An optimiser of ours then relaxed on r²SCAN's forces the forms that might be lowest, and the forms and saddles of the lowest routes, aiming at 0.03 eV/Å, on 6 k-points and with a Gaussian smearing of 0.25 eV. Those runs had no spin. Hops in which atoms pass from site to site in a ring round the cell were left out. Each relaxed hop was traced from end to end, in steps that move no atom by more than about 1 Å, so a short one may have no points but its ends and its top. No frequencies were calculated. Each energy is a single point on 33 k-points, with a search for lower electronic states, extrapolated from a smearing of 0.15 eV. There the program solves a few k-points and interpolates to the rest, and the search's trials take a coarser mesh. The other methods are such single points on r²SCAN's deciding structures, on 33 k-points, scaled to their own volume of Rh: PBEsol (510 eV, lengths × 0.9943) and RPBE (510 eV, lengths × 1.0142). Lengths, charges and moments are r²SCAN's. A route is a chain of hops that carries O on without end, at least partly along the named direction, and its migration barrier is its highest point over that defect's lowest form. Each activation energy counts from the lowest state in its own cell, so where the interface binds the mover it can have a higher one than the crystal and still carry more. An activation energy adds the cost of forming that defect from the lowest state of O in the same cell, with the host's atoms taken from or given to the perfect crystal. O was made to travel only as an interstitial.", "known_errors": "In random cases without a gap, a second search, twice as hard and on another potential, changed the easiest direction's value by 0.03 eV on average (2% of the mean value), and by over 0.1 eV in 4 of 32, and the other direction's by 0.02 eV on average (1% of the mean value), and by over 0.1 eV in 3 of 32. In tests, mostly of metals' grain boundaries, a new search in a cell of about twice the area changed the easiest direction's value by 0.15 eV on average (8% of the mean value), and by over 0.1 eV in 7 of 12, and the other direction's by 0.13 eV on average (6% of the mean value), and by over 0.1 eV in 3 of 11. One ordered boundary or interface at 0 K isn't a real one, which is more disordered and has many routes.", "lab_check": "This sort missed its lab check, of activation energies along wires' interfaces. Differences between liners or caps were off by 0.39 eV, or 128% of their measured size. Real liners and caps are often amorphous, and ours are crystals.", "clean_interface": {"method": "r²SCAN", "surface_cells_of_wire_and_partner": [4, 3], "angle_between_their_shortest_lattice_vectors_deg": 30.0, "wire_strain_percent": 0, "partner_principal_strains_percent": [0.7, 0.7], "wire_thickness_A": 15.2, "partner_thickness_A": 10.2, "wire_atoms_in_a_full_layer": 12, "wire_atoms_added_at_the_interface": 0, "wires_outer_layers": [{"atoms": 12, "spacing_from_the_partners_first_layer_A": 2.18}], "pairs_across_the_interface": {"Rh-C": {"shortest_A": 2.6, "within_2.62_A": {"pairs_per_nm2": 4.0, "mean_A": 2.6}}, "Rh-Si": {"shortest_A": 2.37, "within_3.04_A": {"pairs_per_nm2": 24.0, "mean_A": 2.56}}}, "work_of_separation_J_m2": 4.39, "work_of_parting_one_layer_within_the_wire_J_m2": 3.78, "found_by": "learned potentials' searches over translations and the number of the wire's atoms, with the lowest forms relaxed in r²SCAN. The orientation and termination were chosen, and the interface was kept sharp."}, "in_the_perfect_crystal": [{"defect": "O on a site", "searched": {"PET-MAD": {"starts": 5, "forms": 1}, "r²SCAN": {"forms": 1}}, "forms": [{"form": "A", "O": {"neighbours_A": {"Rh": [1.97, 1.97, 1.97]}, "next_atom_beyond_those_A": 2.9, "Voronoi_volume_A3": 12.9, "from_the_nearest_Rh_site_A": 1.05, "Bader_charge_e": -0.8}, "over_the_lowest_form_eV": {"r²SCAN": 0.0}}], "lowest_form_over_the_lowest_state_of_O_here_eV": {"r²SCAN": 0.28, "PBEsol": 0.25, "RPBE": 0.17}}, {"defect": "O as an interstitial", "searched": {"PET-MAD": {"starts": 23, "forms": 2, "paths": 8}, "r²SCAN": {"forms": 2, "paths": 1}}, "forms": [{"form": "A", "O": {"neighbours_A": {"Rh": [1.91, 1.91, 1.91, 1.91]}, "next_atom_beyond_those_A": 3.17, "Voronoi_volume_A3": 10.2, "Bader_charge_e": -0.87}, "over_the_lowest_form_eV": {"r²SCAN": 0.0}}, {"form": "B", "O": {"neighbours_A": {"Rh": [2.05, 2.05, 2.05, 2.05, 2.05, 2.05]}, "next_atom_beyond_those_A": 3.33, "Voronoi_volume_A3": 8.6, "Bader_charge_e": -0.92}, "over_the_lowest_form_eV": {"r²SCAN": 0.99}}], "lowest_form_over_the_lowest_state_of_O_here_eV": {"r²SCAN": 0.0, "PBEsol": 0.0, "RPBE": 0.0}, "main_hops": [{"hop": 1, "between_forms": ["A", "B"], "atoms_that_move_A": [["O", 1.64]], "O_at_the_top": {"neighbours_A": {"Rh": [1.88, 1.88, 1.88]}, "next_atom_beyond_those_A": 2.52, "Voronoi_volume_A3": 9.6, "Bader_charge_e": -0.89}, "top_over_its_two_ends_eV": {"r²SCAN": [1.53, 0.53]}, "top_over_the_lowest_form_eV": {"r²SCAN": 1.53}}], "lowest_route_in_any_direction": {"hops_in_a_repeat": 2, "repeat_A": 2.69, "highest_hop": 1, "migration_barrier_eV": {"r²SCAN": 1.53, "PBEsol": 1.48, "RPBE": 1.33}}}], "at_the_interface": [{"defect": "O on a site", "searched": {"PET-MAD": {"starts": 20, "forms": 7}, "r²SCAN": {"forms": 2}}, "forms": [{"form": "A", "O": {"height_A": -0.43, "neighbours_A": {"Si": [1.66], "Rh": [2.04, 2.12]}, "next_atom_beyond_those_A": 2.73, "Voronoi_volume_A3": 13.7, "from_the_nearest_Rh_site_A": 1.13, "Bader_charge_e": -1.31}, "over_the_lowest_form_eV": {"r²SCAN": 0.0}}, {"form": "B", "O": {"height_A": -0.44, "neighbours_A": {"Si": [1.66], "Rh": [2.05, 2.16]}, "next_atom_beyond_those_A": 2.75, "Voronoi_volume_A3": 13.7, "from_the_nearest_Rh_site_A": 1.09, "Bader_charge_e": -1.31}, "over_the_lowest_form_eV": {"r²SCAN": 0.06}}], "lowest_form_over_the_lowest_state_of_O_here_eV": {"r²SCAN": 0.0, "PBEsol": 0.0, "RPBE": 0.0}}, {"defect": "O as an interstitial", "searched": {"PET-MAD": {"starts": 80, "forms": 24, "paths": 151}, "r²SCAN": {"forms": 2, "paths": 5, "further_tops_looked_at": 7}}, "forms": [{"form": "A", "O": {"height_A": -0.18, "neighbours_A": {"Si": [1.66], "Rh": [1.97, 2.01, 2.06]}, "next_atom_beyond_those_A": 2.6, "Voronoi_volume_A3": 10.1, "Bader_charge_e": -1.28}, "over_the_lowest_form_eV": {"r²SCAN": 0.0}}, {"form": "B", "O": {"height_A": -0.18, "neighbours_A": {"Si": [1.66], "Rh": [1.94, 2.0, 2.08]}, "next_atom_beyond_those_A": 2.6, "Voronoi_volume_A3": 10.1, "Bader_charge_e": -1.25}, "over_the_lowest_form_eV": {"r²SCAN": 0.28}}], "lowest_form_over_the_lowest_state_of_O_here_eV": {"r²SCAN": 0.06, "PBEsol": 0.01, "RPBE": 0.09}, "main_hops": [{"hop": 1, "between_forms": ["A", "B"], "atoms_that_move_A": [["O", 0.98]], "O_at_the_top": {"height_A": -0.16, "neighbours_A": {"Si": [1.63], "Rh": [1.91, 1.97]}, "next_atom_beyond_those_A": 2.53, "Voronoi_volume_A3": 10.6, "Bader_charge_e": -1.29}, "top_over_its_two_ends_eV": {"r²SCAN": [0.53, 0.26]}, "top_over_the_lowest_form_eV": {"r²SCAN": 0.53}}, {"hop": 2, "between_forms": ["A", "B"], "atoms_that_move_A": [["O", 2.12]], "O_at_the_top": {"height_A": 0.11, "neighbours_A": {"Si": [1.77, 2.05], "Rh": [1.97, 2.0]}, "next_atom_beyond_those_A": 2.3, "Voronoi_volume_A3": 9.0, "Bader_charge_e": -1.31}, "top_over_its_two_ends_eV": {"r²SCAN": [1.41, 1.13]}, "top_over_the_lowest_form_eV": {"r²SCAN": 1.41}}, {"hop": 3, "between_forms": ["B", "B"], "atoms_that_move_A": [["O", 2.76]], "O_at_the_top": {"height_A": -0.44, "neighbours_A": {"Rh": [1.88, 1.91, 1.96], "Si": [2.14], "C": [2.33]}, "next_atom_beyond_those_A": 2.54, "Voronoi_volume_A3": 9.7, "Bader_charge_e": -0.99}, "top_over_its_two_ends_eV": {"r²SCAN": [1.6, 1.6]}, "top_over_the_lowest_form_eV": {"r²SCAN": 1.87}}], "lowest_route_along_[-101]": {"hops_in_a_repeat": 3, "repeat_A": {"[-101]": 2.69, "[1-21]": 4.66}, "highest_hop": 3, "migration_barrier_eV": {"r²SCAN": 1.87, "PBEsol": 1.46, "RPBE": 1.62}}, "lowest_route_along_[1-21]": {"hops_in_a_repeat": 3, "repeat_A": {"[-101]": 2.69, "[1-21]": 4.66}, "highest_hop": 3, "migration_barrier_eV": {"r²SCAN": 1.87, "PBEsol": 1.46, "RPBE": 1.62}}}], "result": {"in the perfect crystal": {"carried_in_r²SCAN_by": "O as an interstitial", "activation_energy_eV": {"r²SCAN": 1.53, "PBEsol": 1.48, "RPBE": 1.33}}, "along [-101]": {"carried_in_r²SCAN_by": "O as an interstitial", "activation_energy_eV": {"r²SCAN": 1.93, "PBEsol": 1.48, "RPBE": 1.71}}, "along [1-21]": {"carried_in_r²SCAN_by": "O as an interstitial", "activation_energy_eV": {"r²SCAN": 1.93, "PBEsol": 1.48, "RPBE": 1.71}}, "segregation_energy_eV_negative_if_bound": {"r²SCAN": -1.93, "PBEsol": -1.74, "RPBE": -1.86}, "easiest_top_over_the_lowest_state_in_the_perfect_crystal_eV": {"r²SCAN": 0.0, "PBEsol": -0.26, "RPBE": -0.15}, "easiest_direction_less_the_perfect_crystal_eV": {"r²SCAN": 0.4, "PBEsol": 0.0, "RPBE": 0.38}, "agreement": "In r²SCAN and RPBE the activation energy is higher along the interface. In PBEsol the difference is within 0.05 eV of zero. They span 0.40 eV, or 100% of the largest.", "with_the_segregation_energy_counted": {"about": "That difference plus the segregation energy is the change in the activation energy of the flux of O, while it's dilute and in equilibrium with the perfect crystal. A strongly bound one soon fills its sites, and then gains less.", "easiest_direction_less_the_perfect_crystal_eV": {"r²SCAN": -1.52, "PBEsol": -1.74, "RPBE": -1.48}, "agreement": "The methods agree on the sign. In r²SCAN, PBEsol and RPBE that flux has a lower activation energy along the interface. They span 0.26 eV, or 15% of the largest."}, "log10_rates": {"about": "The common logarithm of (kT/h) exp(−E/kT), per second, with that activation energy as E. The prefactor is assumed, and entropies and correlation are left out, so it may be off by a few powers of ten.", "at_100_C": {"easiest direction": {"r²SCAN": -13.2, "PBEsol": -7.1, "RPBE": -10.2, "spread": 6.1}, "perfect crystal": {"r²SCAN": -7.8, "PBEsol": -7.1, "RPBE": -5.1, "spread": 2.7}}, "at_400_C": {"easiest direction": {"r²SCAN": -1.3, "PBEsol": 2.1, "RPBE": 0.3, "spread": 3.4}, "perfect crystal": {"r²SCAN": 1.7, "PBEsol": 2.1, "RPBE": 3.2, "spread": 1.5}}}}, "structures": {"of": "O as an interstitial, at the interface, relaxed in r²SCAN", "cell_A": [[8.0618, 4.6545, 0.0], [-8.0618, 4.6545, 0.0], [0.0, 0.0, 25.4217]], "interface_at_z_A": 12.71, "symbols": "Rh Rh Rh Rh Si Si Si C C C Rh Rh Rh Rh Si Si Si C C C Rh Rh Rh Rh Si Si Si C C C Rh Rh Rh Rh Rh Rh Rh Rh Rh Rh Rh Rh Rh Rh Rh Rh Rh Rh Rh Rh Rh Rh Rh Rh Si Si Si C C C Si Si Si C C C Si Si Si C C C Rh Rh Rh Rh Rh Rh Rh Rh Rh Rh Rh Rh Rh Rh Rh Rh Rh Rh Rh Rh Rh Rh Rh Rh Si Si Si C C C Si Si Si C C C Si Si Si C C C Rh Rh Rh Rh Rh Rh Rh Rh Rh Rh Rh Rh Rh Rh Rh Rh Rh Rh Rh Rh Rh Rh Rh Rh Si Si Si C C C Si Si Si C C C Si Si Si C C C O", "lowest_form_A": [[0.89, 4.65, 23.93], [2.23, 2.31, 23.86], [-0.44, 2.33, 23.86], [0.88, 0.01, 23.86], [2.69, 1.55, 21.38], [2.68, 4.65, 21.38], [-0.0, 3.11, 21.38], [3.58, 3.1, 22.02], [0.89, 1.55, 22.0], [0.89, 4.65, 21.87], [-1.8, 9.31, 23.93], [-0.46, 6.97, 23.86], [-3.12, 6.98, 23.86], [-1.8, 4.66, 23.86], [-0.0, 6.2, 21.38], [-0.01, 9.3, 21.38], [-2.69, 7.76, 21.38], [0.89, 7.76, 22.02], [-1.8, 6.2, 22.0], [-1.8, 9.31, 21.87], [3.58, 9.31, 23.93], [4.92, 6.97, 23.86], [2.25, 6.98, 23.86], [3.57, 4.66, 23.86], [5.37, 6.2, 21.38], [5.37, 9.3, 21.38], [2.68, 7.76, 21.38], [6.27, 7.76, 22.02], [3.58, 6.2, 22.0], [3.58, 9.31, 21.87], [2.26, 3.9, 0.64], [3.59, 1.59, 0.64], [0.91, 1.57, 0.59], [-0.45, 3.89, 0.65], [3.61, 3.14, 2.83], [4.95, 0.82, 2.8], [2.26, 0.81, 2.8], [0.92, 3.14, 2.8], [-0.4, 2.39, 4.99], [-1.75, 4.72, 5.0], [0.93, 4.71, 5.0], [2.28, 2.38, 5.0], [0.95, 1.62, 7.2], [-0.4, 3.97, 7.17], [2.28, 3.95, 7.17], [3.63, 1.62, 7.19], [2.31, 0.87, 9.4], [0.96, 3.2, 9.35], [3.65, 3.2, 9.32], [4.98, 0.86, 9.38], [0.84, 4.84, 11.46], [2.32, 2.3, 11.59], [-0.36, 2.46, 11.58], [-1.75, 4.74, 11.58], [2.62, 1.52, 13.83], [-2.68, 4.6, 13.79], [-0.08, 3.02, 13.86], [3.56, 3.02, 14.58], [0.86, 1.5, 14.51], [0.8, 4.6, 14.53], [0.83, 4.62, 16.41], [3.56, 3.04, 16.43], [0.86, 1.51, 16.38], [4.45, 1.49, 17.0], [-0.94, 4.61, 17.02], [1.75, 3.07, 17.01], [1.77, 3.08, 18.88], [4.46, 1.51, 18.88], [-0.92, 4.63, 18.89], [-2.7, 4.63, 19.49], [-0.03, 3.07, 19.49], [2.66, 1.54, 19.49], [-0.42, 8.55, 0.64], [0.9, 6.24, 0.64], [-1.78, 6.23, 0.58], [-3.14, 8.54, 0.65], [0.92, 7.8, 2.83], [2.26, 5.47, 2.8], [-0.42, 5.47, 2.8], [-1.77, 7.8, 2.8], [-3.1, 7.04, 5.0], [-4.44, 9.37, 4.99], [-1.75, 9.37, 5.0], [-0.41, 7.04, 4.99], [-1.76, 6.29, 7.18], [-3.08, 8.63, 7.17], [-0.4, 8.61, 7.18], [0.94, 6.29, 7.17], [-0.4, 5.54, 9.34], [-1.73, 7.86, 9.37], [0.96, 7.86, 9.35], [2.3, 5.52, 9.31], [-1.69, 9.41, 11.65], [-0.38, 7.08, 11.58], [-3.05, 7.11, 11.57], [-4.25, 9.5, 11.38], [-0.06, 6.18, 13.82], [-5.45, 9.2, 14.12], [-2.75, 7.66, 13.83], [0.86, 7.7, 14.5], [-1.83, 6.15, 14.51], [-1.83, 9.26, 14.37], [-1.82, 9.27, 16.32], [0.86, 7.72, 16.37], [-1.82, 6.16, 16.38], [1.75, 6.16, 17.0], [-3.6, 9.27, 16.98], [-0.93, 7.73, 16.97], [-0.92, 7.74, 18.86], [1.77, 6.18, 18.88], [-3.59, 9.29, 18.87], [-5.38, 9.29, 19.48], [-2.71, 7.72, 19.48], [-0.03, 6.2, 19.48], [4.95, 8.55, 0.64], [6.28, 6.24, 0.64], [3.59, 6.23, 0.59], [2.24, 8.54, 0.64], [6.3, 7.8, 2.83], [7.64, 5.47, 2.8], [4.95, 5.47, 2.8], [3.61, 7.8, 2.8], [2.28, 7.04, 4.99], [0.94, 9.37, 5.0], [3.62, 9.36, 5.0], [4.96, 7.04, 5.0], [3.64, 6.29, 7.18], [2.29, 8.61, 7.18], [4.97, 8.61, 7.18], [6.35, 6.3, 7.16], [5.03, 5.55, 9.32], [3.65, 7.86, 9.36], [6.34, 7.86, 9.35], [7.68, 5.52, 9.38], [3.68, 9.39, 11.63], [5.03, 7.08, 11.58], [2.33, 7.11, 11.53], [0.94, 9.39, 11.58], [5.3, 6.19, 13.79], [0.02, 9.26, 13.79], [2.62, 7.66, 13.8], [6.21, 7.7, 14.52], [3.52, 6.12, 14.5], [3.55, 9.24, 14.37], [3.55, 9.26, 16.33], [6.23, 7.72, 16.38], [3.55, 6.16, 16.39], [7.13, 6.16, 16.98], [1.77, 9.27, 16.98], [4.43, 7.72, 16.98], [4.45, 7.74, 18.87], [7.14, 6.18, 18.87], [1.78, 9.28, 18.87], [-0.0, 9.29, 19.48], [2.66, 7.73, 19.49], [5.35, 6.2, 19.48], [2.39, 4.13, 12.53]], "top_of_the_easiest_route_A": [[0.89, 4.65, 23.93], [2.23, 2.31, 23.86], [-0.44, 2.33, 23.86], [0.88, 0.01, 23.86], [2.69, 1.55, 21.38], [2.68, 4.65, 21.38], [-0.0, 3.11, 21.38], [3.58, 3.1, 22.02], [0.89, 1.55, 22.0], [0.89, 4.65, 21.87], [-1.8, 9.31, 23.93], [-0.46, 6.97, 23.86], [-3.12, 6.98, 23.86], [-1.8, 4.66, 23.86], [0.0, 6.2, 21.38], [-0.01, 9.3, 21.38], [-2.69, 7.76, 21.38], [0.89, 7.76, 22.02], [-1.8, 6.2, 22.0], [-1.8, 9.31, 21.87], [3.58, 9.31, 23.93], [4.92, 6.97, 23.86], [2.25, 6.98, 23.86], [3.57, 4.66, 23.86], [5.37, 6.2, 21.38], [5.37, 9.3, 21.38], [2.68, 7.76, 21.38], [6.27, 7.76, 22.02], [3.58, 6.2, 22.0], [3.58, 9.31, 21.87], [2.24, 3.9, 0.65], [3.56, 1.58, 0.65], [0.88, 1.57, 0.59], [-0.47, 3.89, 0.65], [3.56, 3.15, 2.84], [4.9, 0.82, 2.81], [2.21, 0.82, 2.81], [0.87, 3.15, 2.82], [-0.49, 2.39, 5.01], [-1.83, 4.72, 5.01], [0.86, 4.71, 5.01], [2.2, 2.39, 5.01], [0.85, 1.63, 7.22], [-0.5, 3.97, 7.2], [2.18, 3.95, 7.2], [3.54, 1.64, 7.2], [2.19, 0.87, 9.41], [0.83, 3.2, 9.38], [3.54, 3.21, 9.34], [4.84, 0.87, 9.39], [0.82, 4.77, 11.7], [2.38, 2.51, 11.54], [-0.74, 2.6, 11.47], [-1.93, 4.8, 11.57], [2.73, 1.54, 13.86], [-2.6, 4.6, 13.81], [0.02, 2.98, 13.89], [3.63, 3.06, 14.51], [0.94, 1.47, 14.57], [0.92, 4.58, 14.35], [0.92, 4.61, 16.33], [3.61, 3.07, 16.38], [0.93, 1.5, 16.41], [4.49, 1.5, 16.97], [-0.87, 4.61, 16.97], [1.81, 3.08, 16.98], [1.8, 3.09, 18.87], [4.49, 1.52, 18.87], [-0.88, 4.63, 18.86], [-2.66, 4.63, 19.48], [0.0, 3.07, 19.48], [2.69, 1.54, 19.48], [-0.45, 8.55, 0.65], [0.87, 6.24, 0.65], [-1.81, 6.23, 0.59], [-3.16, 8.54, 0.65], [0.87, 7.8, 2.84], [2.21, 5.47, 2.81], [-0.48, 5.47, 2.81], [-1.82, 7.8, 2.81], [-3.18, 7.04, 5.01], [-4.52, 9.37, 5.01], [-1.83, 9.37, 5.01], [-0.49, 7.04, 5.02], [-1.84, 6.28, 7.22], [-3.18, 8.63, 7.18], [-0.5, 8.61, 7.2], [0.85, 6.28, 7.19], [-0.49, 5.52, 9.4], [-1.85, 7.87, 9.38], [0.83, 7.85, 9.37], [2.16, 5.51, 9.39], [-1.88, 9.43, 11.69], [-0.51, 7.05, 11.59], [-3.15, 7.12, 11.56], [-4.55, 9.44, 11.57], [-0.01, 6.19, 13.78], [-5.29, 9.26, 13.8], [-2.67, 7.66, 13.8], [0.93, 7.67, 14.53], [-1.76, 6.15, 14.51], [-1.76, 9.26, 14.37], [-1.77, 9.27, 16.33], [0.92, 7.7, 16.39], [-1.77, 6.17, 16.37], [1.81, 6.15, 16.98], [-3.55, 9.27, 16.98], [-0.88, 7.73, 16.97], [-0.89, 7.74, 18.87], [1.8, 6.17, 18.87], [-3.56, 9.29, 18.87], [-5.35, 9.29, 19.48], [-2.69, 7.72, 19.48], [0.0, 6.2, 19.48], [4.92, 8.55, 0.65], [6.25, 6.24, 0.65], [3.57, 6.23, 0.59], [2.21, 8.54, 0.65], [6.24, 7.8, 2.84], [7.58, 5.47, 2.82], [4.9, 5.47, 2.81], [3.55, 7.8, 2.81], [2.2, 7.04, 5.01], [0.86, 9.37, 5.01], [3.54, 9.37, 5.0], [4.88, 7.04, 5.01], [3.53, 6.28, 7.22], [2.18, 8.62, 7.21], [4.85, 8.62, 7.17], [6.22, 6.29, 7.19], [4.89, 5.53, 9.4], [3.5, 7.87, 9.39], [6.16, 7.88, 9.31], [7.55, 5.52, 9.38], [3.5, 9.42, 11.76], [4.82, 7.08, 11.6], [2.18, 7.09, 11.57], [0.78, 9.26, 11.6], [5.36, 6.19, 13.78], [0.09, 9.21, 13.88], [2.7, 7.66, 13.81], [6.3, 7.69, 14.5], [3.61, 6.15, 14.51], [3.63, 9.24, 14.38], [3.6, 9.27, 16.34], [6.29, 7.71, 16.37], [3.6, 6.16, 16.37], [7.18, 6.16, 16.98], [1.83, 9.26, 16.99], [4.5, 7.73, 16.97], [4.49, 7.74, 18.87], [7.17, 6.18, 18.87], [1.81, 9.28, 18.88], [0.02, 9.29, 19.48], [2.69, 7.72, 19.48], [5.38, 6.2, 19.48], [0.76, 1.8, 12.27]]}, "run_times": ["search for forms and paths on the learned potential PET-MAD, 16 runs (108 to 157 atoms): 2 to 846 s each on 8 vCPUs (AMD EPYC, Intel Xeon).", "search for forms and paths on the learned potential PET-MAD, 2 runs (156 to 157 atoms): 3 to 2,087 s each on 16 vCPUs (AMD EPYC).", "r²SCAN relaxations of forms, paths and saddles in the DFT code, 19 runs (108 to 157 atoms): 262 to 8,020 s each on 8 vCPUs (AMD EPYC, AMD EPYC 9755, Intel Xeon).", "r²SCAN single point, with a search for lower electronic states, in the DFT code, 6 runs (156 to 157 atoms): 56 to 66 s each on one H100.", "r²SCAN single point, with a search for lower electronic states, in the DFT code, 6 runs (108 to 156 atoms): 495 to 1,702 s each on 16 vCPUs (AMD EPYC, Intel Xeon, Intel Xeon 6975P-C).", "PBEsol stresses of the perfect crystal, for its lattice, in the DFT code (1 atoms): 6 s on 16 vCPUs (AMD EPYC).", "PBEsol single point, with a search for lower electronic states, in the DFT code, 5 runs (108 to 157 atoms): 22 to 36 s each on one H100.", "RPBE stresses of the perfect crystal, for its lattice, in the DFT code (1 atoms): 5 s on 16 vCPUs (AMD EPYC).", "RPBE single point, with a search for lower electronic states, in the DFT code, 5 runs (108 to 157 atoms): 24 to 50 s each on one H100.", "r²SCAN relaxations of forms, paths and saddles in the DFT code, in which at least one calculation stopped for want of memory: 7,396 s on 8 vCPUs (Intel Xeon).", "r²SCAN relaxations of forms, paths and saddles in the DFT code (157 atoms): 4,851 s on 16 vCPUs (Intel Xeon).", "PBEsol single point, with a search for lower electronic states, in the DFT code, 4 runs (108 to 156 atoms): 155 to 417 s each on 16 vCPUs (AMD EPYC, Intel Xeon).", "RPBE single point, with a search for lower electronic states, in the DFT code, 4 runs (108 to 156 atoms): 250 to 737 s each on 16 vCPUs (AMD EPYC, AMD EPYC 9755, Intel Xeon).", "r²SCAN single point, with a search for lower electronic states, in the DFT code (108 atoms): 37 s on one H200."]}